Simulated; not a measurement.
{"series": "Selective deposition: MoCl₅ [molybdenum pentachloride] on a layer of SiPh(OMe)₃ [trimethoxy(phenyl)silane] on each surface", "what_changes": "the surface", "about": "These values are gathered from the members' own records, and the series may have further members that aren't given here. A pair of members is compared in the methods that have both. The methods disagree on it if two put it in opposite orders, each by more than any stated margin, and it's otherwise too close to tell if one is within that margin. Signs are counted likewise. A percentage is null where the mean size is within the margin. Agreement between methods doesn't show that they're right.", "quantities": [{"quantity": "the whole precursor's adsorption energy on the full layer, in eV", "methods_and_checks": ["Plane-wave PAW DFT on slabs in the DFT code. Learned potentials proposed the structures, r²SCAN+rVV10 converged them, and any other method is a single point on those. Energies have no zero-point terms. Each member has the fastest of its searched reactions, by transition-state theory at 250 °C and 10 Pa, so the sort can change along the series. A product can fall back until its by-product leaves, or until a further step uses it up, which is assumed to take a second. An H atom that splits off an arriving molecule on a metal is assumed not to return. The layer is one packing in a small periodic cell, on an ideal slab, and a missing molecule repeats in every cell. A real layer has a range of gaps, and boundaries and dirt, and can spread aside to make room. A co-reactant can also change it, as by hydrolysing a silane's remaining ligands. So these numbers don't say whether a real film grows. No barrier in a layer has been checked against a measurement. Forty cases on layers were searched again, from another seed and with twice the effort. In r²SCAN+rVV10, 76 bound states moved by 0.06 eV on average (5% of the binding), and three were lower by 0.2 to 0.9 eV. 126 reactions' tops moved by 0.15 eV (13% of their mean distance from the gas's level): 12 were lower by 0.2 to 1.3 eV, and 14 higher by 0.2 to 1.0. So the fastest rate at 250 °C moved over a hundredfold on 17 of 75 faces. Both searches share their potentials and their rules for sites, and can miss the same path. These are calculated steps on ideal slabs, and no forecast of whether or where a film grows, even where the methods agree. A rule that we built on such steps called 22 of 50 published cases of selective deposition rightly (44%), where always saying “no selectivity” gets 25."], "members": [{"member": "amorphous SiO₂ with 4.1 OH per nm²", "r²SCAN+rVV10": -0.68, "rev-vdW-DF2": -0.57, "optB88-vdW": -0.86, "HSE06-D3(BJ)": -0.81}, {"member": "bare Mo(110)", "r²SCAN+rVV10": -4.23, "rev-vdW-DF2": -3.35, "optB88-vdW": -3.61}, {"member": "bare TiN(100)", "r²SCAN+rVV10": -7.1, "rev-vdW-DF2": -6.14, "optB88-vdW": -6.45}, {"member": "bare W(110)", "r²SCAN+rVV10": -3.8, "rev-vdW-DF2": -3.01, "optB88-vdW": -3.24}]}, {"quantity": "the energy of the fastest reaction's top on the full layer, from the reactants, in eV", "methods_and_checks": ["Plane-wave PAW DFT on slabs in the DFT code. Learned potentials proposed the structures, r²SCAN+rVV10 converged them, and any other method is a single point on those. Energies have no zero-point terms. Each member has the fastest of its searched reactions, by transition-state theory at 250 °C and 10 Pa, so the sort can change along the series. A product can fall back until its by-product leaves, or until a further step uses it up, which is assumed to take a second. An H atom that splits off an arriving molecule on a metal is assumed not to return. The layer is one packing in a small periodic cell, on an ideal slab, and a missing molecule repeats in every cell. A real layer has a range of gaps, and boundaries and dirt, and can spread aside to make room. A co-reactant can also change it, as by hydrolysing a silane's remaining ligands. So these numbers don't say whether a real film grows. No barrier in a layer has been checked against a measurement. Forty cases on layers were searched again, from another seed and with twice the effort. In r²SCAN+rVV10, 76 bound states moved by 0.06 eV on average (5% of the binding), and three were lower by 0.2 to 0.9 eV. 126 reactions' tops moved by 0.15 eV (13% of their mean distance from the gas's level): 12 were lower by 0.2 to 1.3 eV, and 14 higher by 0.2 to 1.0. So the fastest rate at 250 °C moved over a hundredfold on 17 of 75 faces. Both searches share their potentials and their rules for sites, and can miss the same path. These are calculated steps on ideal slabs, and no forecast of whether or where a film grows, even where the methods agree. A rule that we built on such steps called 22 of 50 published cases of selective deposition rightly (44%), where always saying “no selectivity” gets 25."], "members": [{"member": "amorphous SiO₂ with 4.1 OH per nm²", "note": "O–H* + MoCl₅ → O–MoCl₄* + HCl.", "r²SCAN+rVV10": 0.1, "rev-vdW-DF2": 0.34, "optB88-vdW": 0.03, "HSE06-D3(BJ)": 0.14}, {"member": "bare Mo(110)", "note": "MoCl₅ → MoCl₄* + Cl*, where the product has changes beyond this equation (1 more Cl parted from the Mo). It's taken to have no barrier, which DFT didn't test. Somewhere on its path other bonds changed too, or an inhibitor was pushed up."}, {"member": "bare TiN(100)", "note": "MoCl₅ → MoCl₄* + Cl*.", "r²SCAN+rVV10": -6.08, "rev-vdW-DF2": -5.2, "optB88-vdW": -5.55}, {"member": "bare W(110)", "note": "No further reaction was searched, since in the learned potential the precursor reacts freely with the face itself. The products of scission of its Mo–Cl bond didn't keep their bonds as DFT relaxed them."}]}, {"quantity": "the whole precursor's adsorption energy on the layer with one molecule missing, in eV", "methods_and_checks": ["Plane-wave PAW DFT on slabs in the DFT code. Learned potentials proposed the structures, r²SCAN+rVV10 converged them, and any other method is a single point on those. Energies have no zero-point terms. Each member has the fastest of its searched reactions, by transition-state theory at 250 °C and 10 Pa, so the sort can change along the series. A product can fall back until its by-product leaves, or until a further step uses it up, which is assumed to take a second. An H atom that splits off an arriving molecule on a metal is assumed not to return. The layer is one packing in a small periodic cell, on an ideal slab, and a missing molecule repeats in every cell. A real layer has a range of gaps, and boundaries and dirt, and can spread aside to make room. A co-reactant can also change it, as by hydrolysing a silane's remaining ligands. So these numbers don't say whether a real film grows. No barrier in a layer has been checked against a measurement. Forty cases on layers were searched again, from another seed and with twice the effort. In r²SCAN+rVV10, 76 bound states moved by 0.06 eV on average (5% of the binding), and three were lower by 0.2 to 0.9 eV. 126 reactions' tops moved by 0.15 eV (13% of their mean distance from the gas's level): 12 were lower by 0.2 to 1.3 eV, and 14 higher by 0.2 to 1.0. So the fastest rate at 250 °C moved over a hundredfold on 17 of 75 faces. Both searches share their potentials and their rules for sites, and can miss the same path. These are calculated steps on ideal slabs, and no forecast of whether or where a film grows, even where the methods agree. A rule that we built on such steps called 22 of 50 published cases of selective deposition rightly (44%), where always saying “no selectivity” gets 25."], "members": [{"member": "amorphous SiO₂ with 4.1 OH per nm²", "r²SCAN+rVV10": -1.19, "rev-vdW-DF2": -1.0, "optB88-vdW": -1.34, "HSE06-D3(BJ)": -1.34}, {"member": "bare Mo(110)", "note": "It's held by a transfer of charge, with no bond, and so this depends on its coverage. ", "r²SCAN+rVV10": -1.32, "rev-vdW-DF2": -1.0, "optB88-vdW": -1.2}, {"member": "bare TiN(100)", "r²SCAN+rVV10": -7.14, "rev-vdW-DF2": -6.22, "optB88-vdW": -6.48}, {"member": "bare W(110)", "r²SCAN+rVV10": -6.9, "rev-vdW-DF2": -6.26, "optB88-vdW": -6.19}]}, {"quantity": "the energy of the fastest reaction's top on the layer with one molecule missing, from the reactants, in eV", "methods_and_checks": ["Plane-wave PAW DFT on slabs in the DFT code. Learned potentials proposed the structures, r²SCAN+rVV10 converged them, and any other method is a single point on those. Energies have no zero-point terms. Each member has the fastest of its searched reactions, by transition-state theory at 250 °C and 10 Pa, so the sort can change along the series. A product can fall back until its by-product leaves, or until a further step uses it up, which is assumed to take a second. An H atom that splits off an arriving molecule on a metal is assumed not to return. The layer is one packing in a small periodic cell, on an ideal slab, and a missing molecule repeats in every cell. A real layer has a range of gaps, and boundaries and dirt, and can spread aside to make room. A co-reactant can also change it, as by hydrolysing a silane's remaining ligands. So these numbers don't say whether a real film grows. No barrier in a layer has been checked against a measurement. Forty cases on layers were searched again, from another seed and with twice the effort. In r²SCAN+rVV10, 76 bound states moved by 0.06 eV on average (5% of the binding), and three were lower by 0.2 to 0.9 eV. 126 reactions' tops moved by 0.15 eV (13% of their mean distance from the gas's level): 12 were lower by 0.2 to 1.3 eV, and 14 higher by 0.2 to 1.0. So the fastest rate at 250 °C moved over a hundredfold on 17 of 75 faces. Both searches share their potentials and their rules for sites, and can miss the same path. These are calculated steps on ideal slabs, and no forecast of whether or where a film grows, even where the methods agree. A rule that we built on such steps called 22 of 50 published cases of selective deposition rightly (44%), where always saying “no selectivity” gets 25."], "members": [{"member": "amorphous SiO₂ with 4.1 OH per nm²", "note": "O–H* + MoCl₅ → O–MoCl₄* + HCl.", "r²SCAN+rVV10": 0.04, "rev-vdW-DF2": 0.17, "optB88-vdW": -0.15, "HSE06-D3(BJ)": -0.03}, {"member": "bare Mo(110)", "note": "MoCl₅ → MoCl₄* + Cl*, where the product has changes beyond this equation (3 more Cl parted from the Mo). It's taken to have no barrier, which DFT didn't test. Somewhere on its path other bonds changed too, or an inhibitor was pushed up."}, {"member": "bare TiN(100)", "note": "MoCl₅ → MoCl₄* + Cl*.", "r²SCAN+rVV10": -6.28, "rev-vdW-DF2": -5.44, "optB88-vdW": -5.74}, {"member": "bare W(110)", "note": "MoCl₅ → MoCl₄* + Cl*. Somewhere on its path other bonds changed too, or an inhibitor was pushed up.", "r²SCAN+rVV10": -6.76, "rev-vdW-DF2": -6.15, "optB88-vdW": -6.07}]}]}